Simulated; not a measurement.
{"formula": "NbVW", "space_group": "Imma", "property": "Bader charges", "method": {"name": "r²SCAN, with Bader's analysis of the density", "program": "our DFT code", "known_error": "In our tests on over 100 crystals, our DFT code's and VASP's mean charges of an element differed by 0.01 e in the median, and by about 0.3 e at most, in perchlorates, where our DFT code's match a calculation with all the electrons."}, "notes": ["A Bader charge is not an oxidation state: in a salt it's usually smaller, and in an alloy it also counts how the atoms share the space.", "Our own script averages the atoms' charges, and gives any maximum of the density on a bond between two like atoms of a non-metal or metalloid to those atoms.", "Electrons between the atoms, as in an electride, count as an atom's unless the density has a maximum there.", "The values leave out spin–orbit coupling."], "values": {"mean_charges_e": {"Nb": 0.85, "V": 0.4, "W": -1.25}, "mean_basin_volumes_Å3": {"Nb": 15.8, "V": 12.1, "W": 20.9}}, "structure": {"cell": {"a": 5.127, "b": 5.215, "c": 7.292}, "sites": [["Nb", "4e", 0, 0.25, 0.625], ["V", "4c", 0.25, 0.25, 0.25], ["W", "4a", 0, 0, 0]], "relaxed_in": "r²SCAN", "starting_structure": "a guess, made by putting other elements into another crystal's structure, and relaxing or resizing it with learned potentials"}, "ground_state": {"method": "r²SCAN", "program": "our DFT code", "energy_above_hull_meV_per_atom": 13, "magnetic_order": "none"}, "run_times": {"this_property": ["Our DFT code, r²SCAN single point with Bader charges (6 atoms, 10×10×10 k-mesh): 31 s on 4 vCPUs (AMD EPYC)."]}}